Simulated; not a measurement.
{"property": "migration barrier, by several methods", "host": "AlAs", "host_structure": "zinc-blende", "defect": "interstitial S", "charge": 0, "unpaired_electrons": 0, "definition": "The highest point of the lowest path that was found on which the guest can travel without end in at least one direction, counted from the defect's lowest form (a form is a relaxed local minimum), at a fixed charge and spin. As for diffusion in equilibrium, the path needn't pass through that form, though a guest that starts there has to get out of it first. The guest may take a host atom's site while that atom stays beside it (within 3.3 Å for the lowest form, unless the path has a lower one, and about 4.7 Å on the way, or 0.3 Å more in the larger cell). It leaves out the energy to form the defect, and any trapping at others. That path is r²SCAN's, for travel in all three dimensions. A rough first look in r²SCAN tried the charges +2, 0 and −2. This one was taken as the lowest of those over part of the gap. It needn't be the stable one at a given Fermi level.", "in_every_method": "The structures are r²SCAN's, in fixed supercells on the host's r²SCAN lattice, and the other methods' values are at those. A method shares the doubts of those that it builds on. There is no zero-point, thermal or spin–orbit term, and the two functionals have no added dispersion term. The values are for supercells with no spin polarisation, and a state with opposite moments on two parts of the defect can be lower.", "check_against_measurements": "The measured barriers were of guests and vacancies, mostly in silicon, all under 2.1 eV, and none of a halogen. RPA+ and CCSD(T) came no nearer than r²SCAN. The search can miss a lower form or path, which no later method would mend, and a measured barrier can include trapping or be along a harder direction.", "methods": [{"method": "r²SCAN", "program": "dft", "how": "Plane-wave PAW DFT, on the host's r²SCAN lattice, with the supercell fixed and all atoms free. Forms were relaxed from many starts and joined by climbing-image elastic bands, in r²SCAN at 420 eV, in 64 sites with 2×2×2 k-points. The search then went on from its low forms and hops in 216 sites with one mean-value k-point. In all it took 63 relaxations and 35 bands in r²SCAN. r²SCAN's barrier is from single points on the deciding structures, at 520 eV with 2×2×2 k-points. Those runs were made earlier, and aren't among the times below.", "known_error": "It missed 20 measured barriers in covalent semiconductors by 0.11 eV on average (at worst 0.75 too low).", "barrier_eV": 0.85}, {"method": "HSE06", "program": "dft", "how": "r²SCAN's value, plus the change from r²SCAN to HSE06 in self-consistent single points, in 64 sites at 520 eV with 2×2×2 k-points.", "known_error": "It missed 20 measured barriers in covalent semiconductors by 0.14 eV on average (at worst 0.76 too low).", "barrier_eV": 0.92}, {"method": "RPA+ on r²SCAN's orbitals", "program": "dft", "how": "r²SCAN's value, plus the change from r²SCAN to exact exchange with random-phase correlation and a local short-range correction, evaluated once on r²SCAN's orbitals. That is for the whole cell of 64 sites at 500 eV, without the cores' correlation, at the one k-point (½, ½, 0).", "known_error": "It missed 19 measured barriers in covalent semiconductors by 0.11 eV on average (at worst 0.78 too low). Another k-point moved its change by up to 0.24 eV in a test with a small gap, and by 0.03 or less in four others.", "barrier_eV": 0.9, "each_run_with_its_scf": ["21.1 minutes on 32 vCPUs, with 19 GiB", "11.9 minutes on 32 vCPUs, with 19 GiB"]}, {"method": "RPA+ on HSE06's orbitals", "program": "dft", "how": "HSE06's value, plus the change from HSE06 to exact exchange with random-phase correlation and a local short-range correction, evaluated once on HSE06's orbitals. That is for the whole cell of 64 sites at 500 eV, without the cores' correlation, at the one k-point (½, ½, 0).", "known_error": "It missed 20 measured barriers in covalent semiconductors by 0.11 eV on average (at worst 0.77 too low). Other k-points moved its change by up to 0.05 eV in five hops in Si and Ge.", "barrier_eV": 0.89, "each_run_with_its_scf": ["23.8 minutes on 32 vCPUs, with 25 GiB", "23.2 minutes on 32 vCPUs, with 25 GiB"]}, {"method": "CCSD(T) embedded in RPA+", "program": "dft", "how": "The value in RPA+ on HSE06's orbitals, plus the change when coupled cluster with singles, doubles and perturbative triples replaces it for 60 electrons on and around 1 S, 1 Al and 3 As, in the same cell and at the same k-point. It keeps about 8 to 11 virtual natural orbitals for each occupied one, with an MP2 correction for more. The rest of the crystal stays in RPA+.", "known_error": "It missed 20 measured barriers in covalent semiconductors by 0.11 eV on average (at worst 0.73 too low). A larger region or more virtual orbitals moved it by up to 0.03 eV in five simple closed-shell hops.", "doubts": ["Some of these results are doubtful; see the notes after them."], "barrier_eV": 0.89, "each_run_with_its_scf_and_rpa": ["50.6 minutes on 32 vCPUs, with 42 GiB", "60.5 minutes on 32 vCPUs, with 42 GiB"], "notes_on_the_results": {"doubts": ["The region's orbitals weren't clearly set apart from the rest in both structures, so the two regions may not be alike."]}}], "warnings_in_those_runs": {"correlation_precision": "With these settings, the correlated method runs partly below double precision."}, "structures": {"about": "r²SCAN's places in the smaller cell, in Å, of the atoms near the change, at the minimum and then at the saddle, where like atoms are paired by nearness. The saddle needn't lie beside the minimum, so the arrows needn't show a single hop, and an atom's periodic image may be nearer to the guest than the place that is shown. A star marks CCSD(T)'s region.", "unit_cell_ang": [[5.678, 0.0, 0.0], [0.0, 5.678, 0.0], [0.0, 0.0, 5.678]], "supercell_ang": [[0.0, -11.356, 0.0], [-11.356, 0.0, 0.0], [0.0, 0.0, -11.356]], "atoms": ["S* 0.00 0.00 0.00 → -0.05 -0.62 0.25", "Al* -1.90 -0.90 0.57 → -2.15 -0.62 0.25", "As* 0.15 1.33 -1.78 → -0.02 1.13 -1.50", "As* -3.10 -2.06 -1.18 → -3.21 -2.11 -1.24", "As* -3.16 0.81 1.73 → -3.21 0.88 1.75", "As -0.28 -2.23 1.88 → -0.02 -2.36 2.00", "Al 1.27 2.25 0.22 → 1.25 2.28 0.21", "Al 1.31 -0.58 -2.76 → 1.25 -0.57 -2.65", "Al 1.18 -0.63 3.08 → 1.25 -0.66 3.15", "Al 1.15 -3.44 0.27 → 1.25 -3.52 0.29", "As 2.65 0.82 1.69 → 2.61 0.81 1.68"]}, "run_times": ["r²SCAN single point, in the DFT code, 2 runs (65 atoms): 23 to 31 s each on 16 vCPUs (AMD EPYC).", "HSE06 single point, in the DFT code, 2 runs (65 atoms): 141 to 152 s each on 16 vCPUs (AMD EPYC).", "RPA+ single point on r²SCAN's orbitals, in the DFT code, 2 runs (65 atoms): 713 to 1,267 s each on 32 vCPUs (AMD EPYC).", "RPA+ single point on HSE06's orbitals, in the DFT code, 2 runs (65 atoms): 1,395 to 1,429 s each on 32 vCPUs (AMD EPYC).", "CCSD(T) within RPA+ single point on HSE06's orbitals, in the DFT code, 3 runs (65 atoms): 3,039 to 3,629 s each on 32 vCPUs (AMD EPYC)."]}